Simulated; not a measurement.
{"material": "amorphous Ge₃₂Se₄₄.₉S₂₃.₁", "family": "chalcogenide glasses", "design": {"Ge": 32, "As": 0, "Sb": 0, "Si": 0, "Ga": 0, "chalcogens": {"Se": 66, "S": 34}}, "nominal_atomic_percent": {"Ge": 32, "Se": 44.88, "S": 23.12}, "method": "One small cell of this glass, which a learned potential quenched from the melt. r²SCAN-D3 in the DFT code relaxed the atoms without spin, in a cell whose volume the potential had set, and HSE06 was run on the result. A gap lies between a cell's highest filled and lowest empty levels at Γ. The gap without tail states leaves about four orbitals per hundred atoms out of each band. The formation energy is from the elements' crystals, with no correction. The quench is many orders of magnitude faster than any real melt's, and the glass has no hydrogen or pores, so a deposited film may be denser or lighter. This composition may crystallise or unmix when it is really melted. In tests r²SCAN-D3 lowered the potential's resting cells by 20 to 75 meV/atom, so the potential's structures are approximate.", "check_against_measurements": "None of these values has been checked against measurements.", "atoms_in_the_cell": {"Ge": 25, "S": 18, "Se": 35}, "shows_crystalline_order": false, "formation_energy_ev_per_atom": -0.215, "r2scan_gap_ev": 1.083, "r2scan_gap_without_tail_states_ev": 1.859, "hse06_gap_ev": 1.582, "hse06_gap_without_tail_states_ev": 2.482, "relaxation": {"converged": true, "steps": 15, "energy_change_ev": -2.056, "largest_force_left_ev_per_angstrom": 0.034}, "structure_from_the_learned_potential": {"cubic_cell_side_angstrom": 13.557, "positions_angstrom": {"Ge": [[6.431, 6.459, 5.741], [4.229, 1.155, 5.188], [12.892, 13.239, 12.278], [1.879, 9.443, 7.475], [3.779, 12.784, 0.237], [0.323, 7.031, 9.629], [5.307, 7.785, 12.612], [1.557, 7.287, 13.135], [6.878, 3.185, 4.427], [11.406, 0.13, 1.749], [2.844, 12.086, 6.054], [9.255, 12.18, 4.218], [0.234, 13.346, 9.04], [7.919, 9.152, 4.18], [3.453, 4.455, 4.954], [11.795, 5.826, 0.792], [11.697, 1.796, 7.393], [10.575, 0.035, 9.963], [9.084, 5.709, 3.426], [9.704, 11.939, 12.659], [3.128, 10.046, 1.12], [10.499, 6.178, 11.612], [6.448, 10.622, 13.112], [3.382, 6.434, 7.78], [10.74, 1.716, 4.547]], "S": [[11.937, 12.143, 8.926], [2.408, 6.269, 5.772], [1.159, 13.356, 11.045], [4.038, 2.966, 6.518], [8.605, 5.855, 5.645], [11.571, 2.199, 2.592], [8.713, 0.783, 4.445], [3.608, 8.531, 8.518], [9.789, 1.48, 8.499], [8.805, 12.46, 10.685], [0.09, 1.943, 8.448], [5.386, 1.646, 3.391], [11.555, 1.294, 11.515], [13.551, 8.331, 7.785], [3.515, 6.534, 12.297], [2.828, 11.044, 12.713], [7.518, 11.17, 3.273], [9.715, 9.188, 5.544]], "Se": [[9.374, 0.252, 0.52], [5.992, 8.767, 5.516], [7.133, 6.246, 12.785], [1.963, 5.31, 9.314], [11.206, 7.819, 13.205], [11.047, 3.581, 5.979], [8.684, 10.016, 13.531], [10.391, 4.343, 13.131], [9.43, 11.2, 6.386], [2.334, 9.943, 5.194], [2.048, 11.782, 8.314], [3.317, 12.007, 2.446], [5.65, 5.672, 7.842], [3.383, 4.386, 1.412], [8.214, 7.638, 2.367], [11.486, 5.781, 3.154], [6.11, 12.945, 13.394], [1.509, 8.455, 1.663], [11.876, 5.69, 9.732], [5.111, 12.746, 6.184], [4.656, 2.707, 0.37], [11.282, 11.726, 3.077], [0.062, 0.083, 0.895], [11.908, 11.103, 12.436], [8.31, 6.683, 10.793], [8.181, 3.788, 2.41], [1.97, 0.412, 4.948], [5.739, 9.558, 11.118], [2.167, 3.464, 3.203], [2.895, 1.337, 13.205], [5.347, 5.439, 3.835], [0.641, 8.621, 11.368], [5.314, 9.01, 1.227], [12.116, 0.195, 5.713], [0.455, 5.231, 0.12]]}}, "structure_relaxed_by_dft": {"cubic_cell_side_angstrom": 13.557, "positions_angstrom": {"Ge": [[6.252, 6.435, 5.864], [4.15, 0.806, 5.287], [13.088, 13.529, 12.136], [1.68, 9.158, 7.475], [3.858, 13.028, 13.165], [0.346, 6.792, 9.808], [5.278, 7.748, 12.503], [1.547, 7.37, 13.284], [6.779, 3.03, 4.716], [11.625, 0.147, 1.702], [2.595, 11.795, 6.161], [9.54, 12.072, 4.211], [0.575, 0.52, 8.611], [7.921, 9.053, 4.221], [3.368, 4.098, 5.173], [11.662, 6.073, 1.091], [11.512, 2.158, 7.448], [10.678, 0.402, 9.945], [8.859, 5.658, 3.529], [9.91, 12.0, 12.546], [3.147, 10.438, 0.735], [10.495, 6.318, 11.883], [6.536, 10.648, 12.586], [3.314, 6.132, 7.956], [10.81, 1.674, 4.548]], "S": [[12.192, 12.726, 8.954], [2.161, 5.721, 6.082], [1.309, 0.218, 10.88], [3.98, 2.579, 6.683], [8.406, 5.845, 5.757], [11.738, 2.171, 2.63], [8.835, 0.62, 4.242], [3.537, 8.294, 8.332], [9.66, 1.876, 8.665], [9.02, 12.608, 10.604], [13.275, 2.734, 8.567], [5.423, 1.425, 3.609], [11.591, 1.522, 11.623], [13.458, 7.865, 7.884], [3.532, 6.395, 12.773], [2.687, 11.299, 12.311], [7.743, 11.067, 3.28], [9.879, 8.995, 5.309]], "Se": [[9.521, 0.131, 0.6], [5.994, 8.772, 5.618], [6.884, 5.98, 12.426], [2.056, 5.129, 9.7], [11.226, 8.022, 13.382], [10.822, 3.667, 5.785], [8.729, 9.994, 13.09], [10.314, 4.546, 13.454], [9.803, 10.968, 6.296], [2.008, 9.694, 5.187], [1.693, 11.36, 8.33], [3.719, 12.376, 1.919], [5.606, 5.494, 7.969], [3.267, 4.095, 1.562], [7.842, 7.487, 2.422], [11.269, 6.01, 3.408], [6.121, 12.948, 12.431], [1.631, 8.872, 1.57], [11.926, 5.504, 10.125], [4.882, 12.417, 6.425], [4.763, 2.657, 0.528], [11.663, 11.815, 3.128], [0.234, 0.4, 0.773], [12.145, 11.311, 12.333], [8.398, 6.601, 10.752], [8.132, 3.62, 2.655], [1.917, 0.082, 4.839], [5.55, 9.375, 10.822], [2.083, 3.175, 3.393], [3.197, 1.647, 12.55], [5.212, 5.188, 4.073], [0.768, 8.53, 11.37], [5.391, 9.351, 0.841], [11.944, 0.274, 6.047], [0.424, 5.501, 0.7]]}}, "run_times": ["a learned potential's quench at 0.5 K/ps in LAMMPS, 4 melts to a run, 4 runs (399 to 401 atoms): 4,319 to 4,826 s each on 4 vCPUs (Intel Xeon).", "a learned potential's quench of 6 small cells in LAMMPS (78 atoms): 209 s on 4 vCPUs (AMD EPYC).", "r²SCAN-D3 relaxation, 6 runs (78 atoms): 96 to 298 s each on 16 vCPUs (AMD EPYC, Intel Xeon).", "r²SCAN-D3 single point, 6 runs (78 atoms): 8 to 19 s each on 16 vCPUs (AMD EPYC).", "HSE06 single point, 6 runs (78 atoms): 25 to 57 s each on 16 vCPUs (AMD EPYC, Intel Xeon)."]}